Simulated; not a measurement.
{"what": "One Ar atom of 50 eV hits α-cristobalite SiO₂(101) with 4.9 single silanols per nm², after adding 4.9 HCl per nm², along the normal, as an ion from a plasma would", "aimed_at": "a point 0.1 Å from the highest Si atom", "series": "Other records change one of the energy, the projectile, the angle, the aim and the surface.", "method": "Born–Oppenheimer dynamics on r²SCAN forces from plane-wave PAW DFT in VASP, at a cutoff of 400 eV, with the PAW files O_GW_new, Si_GW, H_GW, Cl_h and Ar_GW, the Γ point, Gaussian smearing of 0.08 eV and no dipole correction. Our script moved the atoms by velocity Verlet, with a varying time step. The slab was relaxed in r²SCAN, to forces of 0.04 eV/Å, and starts at rest, with no thermal or zero-point motion. The Ar arrives as a neutral atom with 50 eV far from the surface, and stands for an ion that has been neutralised on its way in. The atoms at the slab's back are on weak springs, with friction and a mass of at least 16 daltons, so that they take up the shock as a deep solid would. Atoms over 5.1 Å to the side of the first contact have a weaker friction, which takes up what would have spread sideways, unless the projectile has touched them or they're off their sites. Spin-polarised states are tried as atoms come loose. They're also tried every 70 steps while a bond is broken. From 348 fs on, up to 32 more trials come every four steps while a recoil of B, C, N, O, S, Se, Mo or W that has been torn from its bonds has no moment, or has come back with a high spin (when a lower one is tried), and up to 20 of them every ten steps while a bond is broken and there's no spin. A torn recoil counts as loose. If a trial's state is lower, and the atom or group that gains the moment is loose, that gets the difference back as motion, having been pulled back by too high a state. Otherwise the difference is lost. Whatever comes clear of the slab is taken out of the cell, and its energy is corrected for the rest of its way by calculating it and the slab apart. The run ends 60 fs after the last atom had 1 eV or was on its way out, or at a limit of time or steps. It goes on for up to 510 fs after the hardest collision while a halogen, or a projectile heavier than He, is driven in and most of the energy is potential, since it may then rebound. This one reached its limit at 348 fs, and was continued while something was on its way out, for up to half as long again. If a bond has changed, an atom other than H is over 2 Å from its place, or the slab has gained or lost an atom, it's then relaxed with its back held, which is a sudden quench.", "surface": "The slab was cut from the bulk crystal, with two sheets of tetrahedra. Its lowest layers are held at the bulk's places, and their cut bonds are capped with H. Its top was annealed with the learned potential PET-MAD-S 1.6, and r²SCAN+rVV10 then chose among several forms. The modified layer is the lowest of 16,813 structures that a search on learned potentials tried, of which r²SCAN+rVV10 in our DFT code relaxed and ranked the best. It needn't be the form that a plasma leaves. The cell is Si₃₂Cl₈O₆₄H₂₄, over 163 Å², and 10.4 Å thick. Here only 40 atoms count as its back, and the rest are free. Before the impact, as judged by distance, 2 of the cell's 8 Cl atoms are already bonded to the host (as 2 SiCl), and these molecules or ions lie loose on it: 4 HCl, 2 H₃O and 2 Cl.", "known_errors": "This is one trajectory, and no yield or mean. The first collision changes smoothly with the aim and the energy, but what leaves and what damage stays can change wholly with a shift of a few tenths of an Å, as a real surface's vibrations would bring. The surface is undamaged, where one under a plasma is soon disordered. The electrons stay in their ground state, so an ion's neutralisation energy and any heating of the electrons are left out. Along the part of its path that lies no more than 1 Å outside the slab, Lindhard and Scharff's formula puts the projectile's loss to them at 3.5 eV (7% of its energy), which is only a rough guide for so slow an atom, and ignores the slab's gap, which should lessen it. The usual cells' sizes and frictions were tested with the learned potential NEP89 and a ZBL repulsion, on 780 impacts of Ar at 25 to 75 eV on 13 surfaces, against cells of about 800 to 1,500 atoms, which for the amorphous ones were wider but no deeper. The projectile's fate was the same in 97%, and the energy that it kept differed by a mean 0.4% of the impact's. Where either cell lost an atom off its top, both lost as many in about 70%. The counts of broken bonds differed by 28% of their mean. This sort of impact hasn't been checked against measurements.", "doubts": ["Some of these results are doubtful; see the notes after them."], "depths": "Depths count down from the host's top, which is the highest atom of its own elements in the slab at rest, outside any loose molecule, and are negative above that. Bonds are judged by distance.", "first_atoms_near_the_line_of_flight_in_r²SCAN": [{"atom": "Cl", "depth_Å": -2.26, "off_the_line_by_Å": 1.42, "bonded_to": "1 H", "its_shortest_bond_Å": 1.35, "Bader_charge_e": -0.46}, {"atom": "H", "depth_Å": -0.75, "off_the_line_by_Å": 0.07, "bonded_to": "1 O", "its_shortest_bond_Å": 1.0, "Bader_charge_e": 0.7}, {"atom": "O", "depth_Å": 0.0, "off_the_line_by_Å": 0.71, "bonded_to": "1 Si and 1 H", "its_shortest_bond_Å": 1.0, "Bader_charge_e": -1.5}, {"atom": "Si", "depth_Å": 1.51, "off_the_line_by_Å": 0.1, "bonded_to": "4 O", "its_shortest_bond_Å": 1.62, "Bader_charge_e": 3.22}], "outcome_in_r²SCAN": "The Ar hasn't left by the end, when it's 4.3 Å above the host's top, with 1.9 eV of kinetic energy. Once relaxed it lies 7.5 Å above the host's top, 5.59 Å from the nearest Cl. Knocked off the top: HCl (loose before the impact) and HCl (loose before the impact). Once relaxed, atoms of the slab that have moved by over 1 Å: 3 Si, 4 Cl, 13 O and 13 H (the deepest began 4.0 Å beneath the host's top), of which 3 took a like atom's place (1 with no change of bonds, as when a group turns). The furthest move is 3.12 Å. Bonds between its remaining atoms that are broken: 3 Si–O, 2 O–H and 1 Cl–H. New ones: 3 Si–O, 3 Cl–H and 1 O–H (1.02 to 1.68 Å).", "the_trajectory_in_r²SCAN": {"fs": 502, "steps": 600, "the_projectile's_greatest_depth_Å": 0.09, "its_closest_approaches_Å": {"Cl": 1.8, "H": 1.5, "O": 1.6, "Si": 2.59}, "what_came_clear": [{"what": "HCl (loose before the impact)", "through": "the top", "clear_after_fs": 167, "from_depths_Å": [-2.3, -1.9], "kinetic_energy_far_away_eV": 2.1, "degrees_from_the_normal": 21, "cost_of_the_rest_of_its_way_when_taken_out_eV": 0.05, "kinetic_energy_of_spinning_and_vibrating_then_eV": 0.0}, {"what": "HCl (loose before the impact)", "through": "the top", "clear_after_fs": 315, "from_depths_Å": [-1.9, -2.3], "kinetic_energy_far_away_eV": 2.81, "degrees_from_the_normal": 40, "cost_of_the_rest_of_its_way_when_taken_out_eV": 0.01, "kinetic_energy_of_spinning_and_vibrating_then_eV": 0.78}], "greatest_kinetic_energy_of_one_of_the_slab's_atoms_eV": {"Si": {"in_the_trajectory": 10.36, "from_a_head-on_collision_of_two_free_atoms": 48.48}, "O": {"in_the_trajectory": 6.08, "from_a_head-on_collision_of_two_free_atoms": 40.84}, "H": {"in_the_trajectory": 1.24, "from_a_head-on_collision_of_two_free_atoms": 4.8}, "Cl": {"in_the_trajectory": 10.28, "from_a_head-on_collision_of_two_free_atoms": 49.82}}, "where_the_energy_is_at_the_end_eV": {"the_motion_of_all_that_left": 5.7, "the_motion_of_all_that_stayed": 7.65, "potential_energy": 9.47, "taken_up_by_friction": 27.81, "lost_by_the_total's_error": -0.64}, "some_steps": {"columns": ["fs", "the projectile's depth, Å", "its kinetic energy, eV", "its nearest atom, Å", "the slab's kinetic energy, eV", "the potential energy, eV"], "rows": [[0.8, -5.68, 50.0, "Cl 3.70", 0.0, 0.0], [5.0, -5.03, 49.89, "Cl 3.11", 0.0, 0.09], [9.2, -4.38, 49.13, "Cl 2.56", 0.01, 0.82], [13.4, -3.74, 45.85, "Cl 2.08", 0.16, 3.93], [17.7, -3.12, 39.3, "Cl 1.81", 1.8, 8.86], [22.4, -2.52, 36.5, "H 1.87", 6.58, 6.83], [27.3, -1.93, 34.62, "H 1.51", 10.09, 5.13], [33.3, -1.32, 21.75, "O 1.60", 15.38, 12.7], [79.1, 0.02, 12.66, "O 2.29", 19.27, 17.29], [199.3, -0.76, 1.49, "H 3.15", 17.22, 17.23], [354.4, -2.24, 1.71, "Cl 3.06", 7.95, 12.2], [501.3, -4.33, 1.88, "H 3.51", 5.57, 9.69]]}}, "the_hardest_collision": {"about": "The step with the greatest force on the projectile, before anything had left. Its potential energy counts from the slab at rest and the projectile far away, and is a single point in each method on r²SCAN's structures.", "fs": 33.3, "depth_Å": -1.32, "nearest_atom": "O", "distance_Å": 1.6, "r²SCAN_force_eV_per_Å": 31.6, "the_projectile's_kinetic_energy_eV": 21.75, "potential_energy_eV": {"r²SCAN": 12.7, "r²SCAN+rVV10": 12.55, "PBEsol": 12.16, "RPBE": 13.16}, "the_methods'_spread": "1.00 eV, which is 2% of the impact's energy"}, "afterwards": {"about": "The slab was relaxed in r²SCAN to forces of 0.07 eV/Å, which can leave a few tenths of an eV of strain. The lasting energy is that of this slab, and of each atom or group that was taken out, relaxed and at rest, over the untouched slab's and the free projectile's. The other methods' are single points on r²SCAN's structures.", "lasting_energy_eV (negative is downhill)": {"r²SCAN": 4.89, "r²SCAN+rVV10": 5.26, "PBEsol": 4.91, "RPBE": 3.71}, "methods_on_its_sign": "they agree", "starting_places_with_no_like_atom_within_1_Å": "3 Si, 6 Cl, 11 O and 14 H", "the_projectile's_place": "2.81 1.70 7.46", "the_furthest_moves_of_over_1_Å": ["H from 5.98 4.36 0.51 to 8.44 5.85 1.71", "O from 0.06 -1.24 -2.57 to 1.19 1.06 -4.23", "H from 5.75 2.72 0.35 to 6.83 5.46 0.93", "O from -0.23 -0.67 0.00 to 0.25 -1.10 -2.61", "H from -0.06 -0.03 0.75 to 0.00 -1.03 -1.68", "H from -2.87 4.66 1.93 to -3.30 2.12 1.60", "H from 0.35 -3.62 0.34 to 1.57 -3.99 2.36", "Si from -0.09 -0.03 -1.51 to 0.61 1.53 -2.79", "O from 6.31 3.46 0.84 to 7.58 5.07 1.44", "O from 3.63 0.95 -2.61 to 3.72 2.72 -1.58"]}, "starting_structure": {"about": "36 atoms at and beneath the first contact, relaxed in r²SCAN. All places are in Cartesian Å, with x and y from the aim, and z from the host's top. The line of flight crosses x = y = 0 at z = -1.51.", "cell": [[-2.052, 12.692, 0.0], [-12.857, 0.0, 0.0], [0.0, 0.0, 24.4]], "r²SCAN_gap_on_these_k-points_eV": 5.75, "atoms": ["Cl 0.74 1.21 2.26", "Cl -2.22 3.53 2.25", "H 1.92 0.66 1.90", "Cl 3.48 -0.24 1.16", "O 0.91 -2.89 0.84", "H -0.06 -0.03 0.75", "H -3.48 2.80 0.68", "H 1.88 -3.05 0.57", "H 0.58 -1.98 0.51", "H 0.35 -3.62 0.34", "H 4.49 1.07 0.17", "O -0.23 -0.67 0.00", "O 3.27 -3.65 -0.01", "O -4.18 2.69 -0.01", "Cl -4.07 -1.27 -0.13", "O -0.40 -4.63 -0.43", "O -2.46 4.05 -1.48", "Si -0.09 -0.03 -1.51", "O 1.20 0.94 -1.50", "Si 3.64 -3.17 -1.53", "O -1.43 0.77 -1.92", "O 2.37 -2.29 -2.02", "Si -4.01 -1.84 -2.08", "O 2.35 3.21 -2.22", "O -3.06 -3.14 -2.22", "O 0.06 -1.24 -2.57", "O -3.67 1.94 -2.58", "Si 2.16 1.64 -2.59", "O 3.63 0.95 -2.61", "O -0.08 4.12 -2.62", "O 0.35 -3.83 -2.84", "Si 1.09 -2.41 -3.00", "Si -2.65 0.76 -3.00", "O -3.43 -0.66 -3.00", "O 1.45 1.46 -4.04", "O -2.13 0.98 -4.52"]}, "notes_on_the_results": {"doubts": ["The run reached its limit of steps at 348 fs, and was stopped at 502, while an atom was still fast or loose or might rebound, so more might yet have happened."]}, "run_times": ["r²SCAN relaxation in VASP (128 atoms): 1,854 s on 32 vCPUs (Intel Xeon).", "single points of a free atom or molecule in VASP, in several spin states (r²SCAN), 3 runs (1 to 2 atoms): 32 to 60 s each on 16 vCPUs (AMD EPYC).", "a leg of a r²SCAN trajectory in VASP, 5 runs (129 atoms): 4,443 to 7,250 s each on 32 vCPUs (AMD EPYC, Intel Xeon).", "single points in VASP (r²SCAN, r²SCAN+rVV10, PBEsol, RPBE), 3 runs (125 to 129 atoms): 180 to 308 s each on 32 vCPUs (AMD EPYC).", "single points of a free atom or molecule in VASP, in several spin states (r²SCAN, r²SCAN+rVV10, PBEsol, RPBE), 3 runs (1 to 2 atoms): 54 to 117 s each on 16 vCPUs (AMD EPYC, Intel Xeon).", "r²SCAN relaxation in VASP, after an impact, 2 runs (125 atoms): 830 to 2,965 s each on 32 vCPUs (AMD EPYC).", "r²SCAN relaxation in VASP, after an impact, 2 runs (2 atoms): 30 to 49 s each on 4 vCPUs (Intel Xeon).", "r²SCAN single point in VASP, with Bader's charges by critic2 (128 atoms): 126 s on 32 vCPUs (AMD EPYC)."]}